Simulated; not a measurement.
{"formula": "La4MnGa12", "space_group": "Im-3m", "property": "magnetic ground state among collinear orders", "method": {"name": "r²SCAN", "program": "dft", "known_error": "On metals of V to Ni other than oxides and halides in our tests, it told rightly whether a magnet has a net moment or is an antiferromagnet in 82 of 96, made strong magnets' net moments 14% too large on average, and gave moments to 13 of 22 that have no magnetic order. Its competing phases and elements may have used any of our builds. Put on one zero, their energies agreed within 0.13 meV per atom in nine of ten, but about one magnetic run in fifty ended in another state."}, "notes": ["The moments are spins alone, and a site's is that within a sphere whose radius is about 0.4 of its atom's shortest bond.", "A label such as Ga2 counts that element's sites, in the structure's order.", "Plain r²SCAN's moments in the antiferromagnetic metals that we tested were about right where the measured ones are large, but 1 to 2 μB too high where those are about 2 μB or less. Plain r²SCAN also gives moments, small or large, to many metals that have no magnetic order."], "caution": "Some of these results are doubtful; see the notes after them.", "structure": {"cell": {"a": 8.936}, "sites": [["La", "8c", 0.25, 0.25, 0.25], ["Mn", "2a", 0, 0, 0], ["Ga", "12d", 0.25, 0, 0.5], ["Ga", "12e", 0.3055, 0, 0]], "relaxed_in": "r²SCAN", "starting_structure": "a guess, made by putting other elements into a known structure and scaling its cell"}, "values": {"magnetic_order": "antiferromagnetic", "kind_of_order_is_decided_in_this_method": true, "net_moment_μB_per_formula_unit": 0.0, "site_moments_μB": {"Mn": [3.84, -3.84], "Ga2": [0.04, -0.04]}, "list_of_orders": [{"order": "the ground state's order (spins opposed in half of the Mn–Mn pairs at 7.74 Å)", "energy_meV_per_magnetic_atom": -35}, {"order": "parallel spins", "energy_meV_per_magnetic_atom": 0}, {"order": "spins opposed in all of the Mn–Mn pairs at 7.74 Å", "energy_meV_per_magnetic_atom": 49}]}, "ground_state": {"method": "r²SCAN", "program": "dft", "energy_above_hull_meV_per_atom": 101}, "notes_on_the_results": {"notes": ["By their coarse meshes of k-points, the list's energies can be several meV off.", "Spins are opposed in half of the Mn–Mn pairs at 7.74 Å and in 2/3 at 8.94 Å. The spins form alternating (110) layers, 6.3 Å apart. With its spins parallel, the net moment is 3.29 μB per formula unit, which counts the spin outside the spheres too.", "This is the lowest state found from three collinear starts. The list's distances and energies, per Mn, are from rougher runs with fewer k-points, on the structure relaxed from parallel spins. With the two compared states relaxed and with the full k-points, this state lies 36 meV per Mn below parallel spins.", "By our own fit to the orders' energies, the couplings compete. So a non-collinear order, which this search leaves out, is likely to be lower."]}}